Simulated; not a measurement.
{"series": "W clusters on bare NiSi(010), in the setting Pnma, whose b is the shortest axis", "what_changes": "the number of atoms", "about": "These values are gathered from the members' own records, and the series may have further members that aren't given here. A pair of members is compared in the methods that have both. The methods disagree on it if two put it in opposite orders, each by more than any stated margin, and it's otherwise too close to tell if one is within that margin. Signs are counted likewise. A percentage is null where the mean size is within the margin. Agreement between methods doesn't show that they're right.", "quantities": [{"quantity": "energy per atom over the bulk metal, in eV", "methods_and_checks": ["Slab DFT in our DFT code, on the lowest flat and heaped clusters that a search with learned potentials and DFT found. Each semilocal method relaxed those, and any hybrid's or VASP's values are single points. A positive binding is a gain. One that breaks or much stretches a bond of the slab counts as reacted, and is used only where no other was found, or where most clusters react. A cluster is heaped if an atom sits on top of others, or stands over 1.2 Å above one and clearly further from the slab, so an upright one counts. Any other is called flat, and can be tilted, puckered or even three-dimensional. Either may be a saddle. This method missed our own marks against measurements. In r²SCAN+rVV10, dimers' binding on metals had a median error of 47% (0.09 eV; always guessing the measured median gives 34%), too strong in 6 of 14, with the right sign in 10 of 11 changes over 0.1 eV. Lone atoms' binding, nearly all on metals, had a median error of 26% (0.53 eV; always guessing the measured median gives 15%), too strong in 21 of 26, with the right sign in 48 of 62 changes over 0.1 eV. Whether the flat cluster of six is the lower gave the observed wetting in 50 of 59 pairs, and wrongly said 'wets' in 9 and 'does not wet' in 0, while guessing that metals alone are wetted gets 50. No nitride, silica or passivated face was among these. The search can miss a form's lowest cluster, and the slab, its mesh or a sheet's cell can be too small. A search of twice the effort from another seed, on 25 random pairs whose surface mostly stays intact, ended over 0.1 eV lower for 8 of 129 structures and as much higher for 1 (by at most 1.2 eV, or 11% of that one's binding against free atoms). It found 6 forms that the first hadn't, and missed 3. With a denser mesh (and a metal one layer thicker) or a wider sheet, the binding per atom of 12 clusters of four against free atoms moved by at most 0.09 eV (2%). Heaped less flat moved by at most 0.11 eV (10% of its mean size), but for one case whose new search missed the lowest heap, by 2.0 eV."], "members": [{"member": "2 atoms", "note": "The surface reacts, and a lower structure may well have been missed.", "r²SCAN+rVV10": 1.26, "RPBE": 1.07}, {"member": "3 atoms", "note": "The surface reacts, and a lower structure may well have been missed.", "r²SCAN+rVV10": 0.96, "RPBE": 0.74}], "agreement": {"margin": 0.04, "RPBE against r²SCAN+rVV10": {"on_each_member's_sign": {"agree": 2, "disagree": 0}, "on_each_pair's_order": {"agree": 1, "disagree": 0}, "mean_difference": -0.205, "mean_absolute_difference_as_percent_of_the_mean_size": 18.5, "mean_absolute_difference_in_changes_between_members_as_percent_of_their_mean_size": 10.0}}}]}